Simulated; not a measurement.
{"formula": "HfNb6Cl18", "space_group": "R-3", "property": "band gap", "method": {"name": "HSE06, without phonons or spin–orbit coupling, but for the values that name the coupling", "program": "dft", "known_error": "We have no test on such crystals, and in our tests on other compounds of early transition metals HSE06 was usually wider than the measured gap, mostly an edge of absorption, by 0.4 to 1.0 eV."}, "notes": ["The change that spin–orbit coupling makes to the gap is from HSE06 made self-consistent with it.", "Coordinates of k are in the reciprocal axes of the conventional cell."], "values": {"band_gap_eV": 1.48, "gap_type": "indirect", "valence_top_at": "zone-boundary point k = (0, 0, 1.5)", "conduction_bottom_at": "zone-boundary point k = (0.5, 0, 0.5)", "least_direct_gap_eV": 1.55, "least_direct_gap_at": "zone-boundary point k = (0, 0, 1.5)", "band_gap_with_spin_orbit_eV": 1.47, "least_direct_gap_with_spin_orbit_eV": 1.51}, "structure": {"cell": {"a": 9.208, "c": 24.986}, "sites": [["Hf", "3a", 0, 0, 0], ["Nb", "18f", 0.0452, 0.1995, 0.5472], ["Cl", "18f", 0.0315, 0.2329, 0.9436], ["Cl", "18f", 0.0478, 0.2459, 0.1679], ["Cl", "18f", 0.053, 0.236, 0.3882]], "relaxed_in": "r²SCAN+rVV10", "starting_structure": "a guess, made by putting other elements into another crystal's structure, and relaxing or resizing it with learned potentials"}, "ground_state": {"method": "r²SCAN+rVV10", "program": "dft", "energy_above_hull_meV_per_atom": 0, "band_gap_eV": 1.14, "band_gap_with_spin_orbit_eV": 1.13, "magnetic_order": "none"}, "run_times": {"this_property": ["HSE06 single point with band energies (25 atoms, 3×3×3 k-mesh, bands at 4 k-points): 74 s on 16 vCPUs (Intel Xeon).", "HSE06 single point (25 atoms, 2×2×2 k-mesh): 26 s on 16 vCPUs (Intel Xeon).", "HSE06+SOC single point (25 atoms, 2×2×2 k-mesh): 48 s on 32 vCPUs (Intel Xeon).", "Together these used 52 vCPU-minutes."]}}